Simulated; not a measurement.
{"series": "Ordered monolayers: R = undecyl; bare Mo(110); 4.09 molecules per nm²", "what_changes": "the head", "about": "These values are gathered from the members' own records, and the series may have further members that aren't given here. A pair of members is compared in the methods that have both. The methods disagree on it if two put it in opposite orders, each by more than any stated margin, and it's otherwise too close to tell if one is within that margin. Signs are counted likewise. A percentage is null where the mean size is within the margin. Agreement between methods doesn't show that they're right.", "quantities": [{"quantity": "the energy of the equation, per molecule, in eV", "methods_and_checks": ["Plane-wave PAW DFT in VASP 6.6.1, at 0 K with no vibrations. rev-vdW-DF2 relaxed the structures, and r²SCAN+rVV10, optB88-vdW and BEEF-vdW are single points on those. These calculations missed our marks against measured monolayers, as their changes of work function are off by 69 to 87%, mostly too negative, and their energies are unchecked. A second, harder search of 55 random layers found a packing over 0.1 eV lower for 3 of them, by up to 0.3 eV (16%). It moved their changes of work function, which depend strongly on the packing, by about 0.14 eV (12%) on average, and by up to 1.6 eV."], "members": [{"member": "R–COOH → RCOO* + ½ H₂", "note": "A carboxylate has bent over, and binds through its carbon too, with two single C–O bonds. Its dipole is unlike the upright form's.", "rev-vdW-DF2": -3.15, "r²SCAN+rVV10": -3.3, "optB88-vdW": -3.55, "BEEF-vdW": -2.35}, {"member": "R–PO(OH)₂ → RPO₃H* + ½ H₂", "rev-vdW-DF2": -3.57, "r²SCAN+rVV10": -3.81, "optB88-vdW": -4.03, "BEEF-vdW": -2.91}, {"member": "R–SH → RS* + ½ H₂", "rev-vdW-DF2": -3.33, "r²SCAN+rVV10": -3.52, "optB88-vdW": -3.61, "BEEF-vdW": -2.87}], "agreement": {"margin": 0.1, "all methods": {"on_each_member's_sign": {"agree": 3, "disagree": 0}, "on_each_pair's_order": {"agree": 1, "disagree": 0, "too_close_to_tell": 2}}, "r²SCAN+rVV10 against rev-vdW-DF2": {"on_each_member's_sign": {"agree": 3, "disagree": 0}, "on_each_pair's_order": {"agree": 3, "disagree": 0}, "mean_difference": -0.193, "mean_absolute_difference_as_percent_of_the_mean_size": 5.8, "mean_absolute_difference_in_changes_between_members_as_percent_of_their_mean_size": 21.4}, "optB88-vdW against rev-vdW-DF2": {"on_each_member's_sign": {"agree": 3, "disagree": 0}, "on_each_pair's_order": {"agree": 2, "disagree": 0, "too_close_to_tell": 1}, "mean_difference": -0.38, "mean_absolute_difference_as_percent_of_the_mean_size": 11.3, "mean_absolute_difference_in_changes_between_members_as_percent_of_their_mean_size": 42.9}, "BEEF-vdW against rev-vdW-DF2": {"on_each_member's_sign": {"agree": 3, "disagree": 0}, "on_each_pair's_order": {"agree": 2, "disagree": 0, "too_close_to_tell": 1}, "mean_difference": 0.64, "mean_absolute_difference_as_percent_of_the_mean_size": 19.1, "mean_absolute_difference_in_changes_between_members_as_percent_of_their_mean_size": 81.0}}}, {"quantity": "the change of work function, in eV", "methods_and_checks": ["Plane-wave PAW DFT in VASP 6.6.1, at 0 K with no vibrations. rev-vdW-DF2 relaxed the structures, and r²SCAN+rVV10, optB88-vdW and BEEF-vdW are single points on those. These calculations missed our marks against measured monolayers, as their changes of work function are off by 69 to 87%, mostly too negative, and their energies are unchecked. A second, harder search of 55 random layers found a packing over 0.1 eV lower for 3 of them, by up to 0.3 eV (16%). It moved their changes of work function, which depend strongly on the packing, by about 0.14 eV (12%) on average, and by up to 1.6 eV."], "members": [{"member": "R–COOH → RCOO* + ½ H₂", "note": "A carboxylate has bent over, and binds through its carbon too, with two single C–O bonds. Its dipole is unlike the upright form's.", "rev-vdW-DF2": -0.75, "r²SCAN+rVV10": -0.79, "optB88-vdW": -0.69, "BEEF-vdW": -0.59}, {"member": "R–PO(OH)₂ → RPO₃H* + ½ H₂", "rev-vdW-DF2": -2.36, "r²SCAN+rVV10": -2.45, "optB88-vdW": -2.34, "BEEF-vdW": -2.21}, {"member": "R–SH → RS* + ½ H₂", "rev-vdW-DF2": -1.85, "r²SCAN+rVV10": -1.93, "optB88-vdW": -1.83, "BEEF-vdW": -1.7}], "agreement": {"margin": 0.3, "all methods": {"on_each_member's_sign": {"agree": 3, "disagree": 0}, "on_each_pair's_order": {"agree": 3, "disagree": 0}}, "r²SCAN+rVV10 against rev-vdW-DF2": {"on_each_member's_sign": {"agree": 3, "disagree": 0}, "on_each_pair's_order": {"agree": 3, "disagree": 0}, "mean_difference": -0.07, "mean_absolute_difference_as_percent_of_the_mean_size": 4.2, "mean_absolute_difference_in_changes_between_members_as_percent_of_their_mean_size": 3.1}, "optB88-vdW against rev-vdW-DF2": {"on_each_member's_sign": {"agree": 3, "disagree": 0}, "on_each_pair's_order": {"agree": 3, "disagree": 0}, "mean_difference": 0.0333, "mean_absolute_difference_as_percent_of_the_mean_size": 2.0, "mean_absolute_difference_in_changes_between_members_as_percent_of_their_mean_size": 2.5}, "BEEF-vdW against rev-vdW-DF2": {"on_each_member's_sign": {"agree": 3, "disagree": 0}, "on_each_pair's_order": {"agree": 3, "disagree": 0}, "mean_difference": 0.153, "mean_absolute_difference_as_percent_of_the_mean_size": 9.3, "mean_absolute_difference_in_changes_between_members_as_percent_of_their_mean_size": 0.6}}}]}